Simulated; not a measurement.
{"material": "R-3 CaPtF₆(01-12) on P2₁ HfZrO₄(102) [ferroelectric hafnia (210)]", "family": "junctions of semiconductors and insulators", "design": {"substrate": "HfZrO4 P2_1", "film": "CaPtF6", "fit": 1}, "method": "One abrupt interface between two stoichiometric slabs in vacuum, at 0 K, with the film strained to the substrate. Indices are on the axes of each space group's standard setting. Each crystal was relaxed beforehand in r²SCAN+rVV10 in VASP. The learned potential PET-MAD ranked its faces and endings, and with D3 chose the arrangement, and but for magnetic metals and some other magnets set the film's thinning and inner displacements and each slab's far face, which DFT holds as they are. r²SCAN+rVV10 in our DFT code (PAW, 480 eV, dipole correction) relaxed up to 6 Å on each side of the interface, and the same atoms of each slab alone, for up to three pairs of endings. The values are those of the pair with the highest work of separation less the cost of its two cuts, which is the potential's less what the bare slabs gain in DFT. Band edges are those of the unstrained bulk crystals in HSE06, plus any spin–orbit shift from r²SCAN in VASP, lined up by the atoms' potentials in each slab's middle, and followed to the interface along any field there.", "check_against_measurements": {"summary": "The valence offsets were compared with published measurements on 103 pairs, whatever face was measured, and the conduction offsets on 40, many of them derived from measured gaps. They were 0.91 and 0.93 eV off (root mean square). Half of the valence offsets were within 0.38 eV, but 19 missed by over 1 eV, and the worst by 3.9 eV. Sorted afterwards, those with a face that is said to be made neutral by a partly filled plane, or with a warning of a field, did no better than predicting no change, and those with a gap of over 6 eV were about 1.2 eV off. The work and the dipole are unchecked. About a fifth of the library was added after this comparison: most of its magnets, ordered alloys and semimetals, every crystal of over 24 atoms, and those with Pr, Nd or a noble gas.", "properties": {"valence offset": {"bar": "missed, with a mean error in a change of 0.92 eV, against a bar of 0.35 and 1.76 for predicting no change", "least_change_taken_as_resolved": "0.95 eV"}, "conduction offset": {"bar": "missed, with a mean error in a change of 0.70 eV, against a bar of 0.35 and 1.42 for predicting no change", "least_change_taken_as_resolved": "0.95 eV"}}}, "known_limit": "Our DFT code often warns that a k-mesh, which is shifted off Γ, lacks the crystal's symmetry. For 107 bulk crystals with that warning, the HSE06 gaps were within 0.1 eV of VASP's. Its effect on the slabs is untested.", "warnings": ["HfZrO₄ is a small ordered cell, which stands for a crystal whose mixed atoms are usually disordered. Its gap and band edges may differ from a random one's by a few tenths of an eV.", "Nothing tests how far the two crystals would react in time, or whether this interface could be grown. Other faces, endings or oxygen contents can give very different values."], "substrate": {"formula": "HfZrO4", "space_group": "P2_1", "lattice_lengths_A": [5.039, 5.06, 5.247], "face": "(102)", "cells_in_the_ending": 1, "outer_planes_before_relaxing": "ZrO, HfO₂ at 0.4 Å, O₃ at 0.9 Å, HfO at 1.3 Å", "on_the_relaxed_bare_face": "each element's outermost atom lies at a depth of 0.0 Å for O, 0.7 Å for Hf and 0.8 Å for Zr", "hse06_gap_eV": 5.72, "r2scan_rvv10_gap_without_spin_orbit_coupling_eV": 4.6, "spin_orbit_coupling_included": true, "bare_ionisation_energy_eV": 7.65, "bare_electron_affinity_eV": 1.93}, "film": {"formula": "CaPtF6", "space_group": "R-3", "lattice_lengths_A": [5.068, 5.068, 14.946], "face": "(01-12)", "cells_in_the_ending": 1, "outer_planes_before_relaxing": "F, F₂ at 1.1 Å, CaPt at 1.7 Å, F₂ at 2.4 Å", "on_the_relaxed_bare_face": "each element's outermost atom lies at a depth of 0.0 Å for F, 1.7 Å for Ca and 1.7 Å for Pt", "note": "The lattice lengths are the unstrained crystal's, and the bare levels the strained film's.", "hse06_gap_eV": 4.65, "r2scan_rvv10_gap_without_spin_orbit_coupling_eV": 3.16, "spin_orbit_coupling_included": true, "bare_ionisation_energy_eV": 9.14, "bare_electron_affinity_eV": 4.49}, "fit": "2 cells of CaPtF₆(01-12) on 1 of HfZrO₄(102), with [2-1-10] along [010], in 57.5 Å² and 176 atoms; the film is strained by −0.1% and −1.7% in the plane and +0.3% along its normal", "values": {"valence_offset_eV": -1.19, "conduction_offset_eV": -2.27, "work_of_separation_J_per_m2": 1.06, "shortest_distance_across_A": 2.1, "interface_dipole_eV": 0.3, "alignment": "staggered (type II), with the lower conduction edge in CaPtF₆ and the higher valence edge in HfZrO₄"}, "standard_errors": {}, "definitions": {"valence_offset_eV": "The film's valence edge less the substrate's.", "conduction_offset_eV": "The film's conduction edge less the substrate's.", "work_of_separation_J_per_m2": "The energy to part the interface into two relaxed slabs, with the film still strained.", "shortest_distance_across_A": "The shortest distance between an atom of the substrate and one of the film.", "interface_dipole_eV": "How far joining raises the film's levels against the substrate's, from where a common vacuum level puts them."}, "search": ["the learned potential PET-MAD, with D3's dispersion, relaxed 32 placings, and has a work of separation of 1.21 J/m² for this one", "HfZrO₄ ends, before relaxing and in one cell of its face, in ZrO, HfO₂ at 0.4 Å, O₃ at 0.9 Å, HfO at 1.3 Å", "CaPtF₆ ends, before relaxing and in one cell of its face, in F, F₂ at 1.1 Å, CaPt at 1.7 Å, F₂ at 2.4 Å", "HfZrO₄'s indices are on its ordered cell's axes, and its (102) is the (210) face of its parent ferroelectric hafnia"], "other_endings": [], "bonding": "shortest distance across 2.10 Å (F–Hf, the film's atom first); contacts within 1.17 times their covalent radii and 0.7 Å of both atoms' shortest: F–Hf 1.7 per nm² at 2.10 Å, Ca–O 3.5 per nm² at 2.31–2.33 Å, F–Zr 3.5 per nm² at 2.36–2.51 Å", "structure": {"cell_A": [[5.06, 0.0, 0.0], [0.0, 11.364, 0.0], [0.0, 0.0, 51.2]], "symbols": "O Zr Hf O O O O O O Hf Zr O O Zr Hf O O O O O O Hf Zr O O Zr Hf O O O O O O Hf Zr O O Zr Hf O O O O O O Hf Zr O O Zr Hf O O O O O O Hf Zr O O Zr Hf O O O O O O Hf Zr O O Zr Hf O O O O O O Hf Zr O O Zr Hf O O O O O O Hf Zr O F F F Ca Pt F F F F F F Ca Pt F F F F F F Ca Pt F F F F F F Ca Pt F F F F F F Ca Pt F F F F F F Ca Pt F F F F F F Ca Pt F F F F F F Ca Pt F F F F F F Ca Pt F F F F F F Ca Pt F F F", "substrate_atoms": 96, "positions_from_the_learned_potential_A": [[4.17, 6.34, 6.8], [2.98, 5.01, 7.61], [4.89, 10.66, 7.49], [3.86, 0.82, 6.82], [3.68, 9.04, 7.59], [1.1, 8.94, 7.76], [4.1, 3.39, 7.79], [1.58, 3.36, 7.87], [1.57, 0.05, 8.19], [2.76, 1.75, 8.22], [4.93, 7.43, 8.32], [1.62, 6.2, 8.53], [4.12, 10.9, 9.29], [2.41, 9.54, 9.2], [0.18, 3.65, 9.48], [4.08, 5.52, 9.34], [3.9, 2.05, 9.9], [1.35, 1.99, 10.12], [3.73, 8.04, 10.03], [1.19, 8.0, 10.23], [1.83, 4.45, 10.53], [2.45, 6.37, 10.55], [0.04, 0.49, 10.88], [1.76, 10.67, 10.84], [4.41, 3.86, 11.55], [2.59, 2.76, 11.63], [5.04, 8.24, 11.9], [4.31, 10.13, 11.91], [3.78, 6.53, 12.21], [1.25, 6.46, 12.36], [3.78, 1.19, 12.41], [1.25, 1.12, 12.56], [1.8, 8.88, 12.84], [2.52, 10.78, 12.86], [5.04, 4.94, 13.15], [1.83, 3.84, 13.18], [4.36, 8.28, 13.92], [2.51, 7.18, 13.95], [5.05, 1.33, 14.24], [4.34, 3.24, 14.26], [3.78, 11.0, 14.53], [1.25, 10.93, 14.69], [3.78, 5.66, 14.74], [1.25, 5.59, 14.89], [1.8, 1.99, 15.16], [2.52, 3.89, 15.19], [5.04, 9.41, 15.48], [1.83, 8.31, 15.5], [4.36, 1.39, 16.25], [2.51, 0.29, 16.27], [5.05, 5.8, 16.56], [4.34, 7.71, 16.59], [3.78, 4.1, 16.86], [1.25, 4.03, 17.01], [3.78, 10.13, 17.06], [1.25, 10.06, 17.22], [1.8, 6.46, 17.49], [2.52, 8.36, 17.51], [5.04, 2.51, 17.8], [1.83, 1.41, 17.83], [4.36, 5.86, 18.57], [2.51, 4.76, 18.6], [5.05, 10.27, 18.89], [4.34, 0.81, 18.91], [3.78, 8.57, 19.19], [1.25, 8.5, 19.34], [3.78, 3.24, 19.39], [1.25, 3.15, 19.58], [1.76, 10.94, 19.85], [2.52, 1.46, 19.87], [0.04, 6.92, 20.14], [1.84, 5.8, 20.2], [4.26, 10.4, 20.89], [2.56, 9.19, 20.89], [5.01, 3.37, 21.25], [4.31, 5.24, 21.2], [3.75, 1.74, 21.52], [1.23, 1.64, 21.71], [3.85, 7.7, 21.61], [1.35, 7.57, 21.87], [1.54, 4.16, 22.49], [2.69, 5.99, 22.32], [4.98, 0.13, 22.52], [1.56, 10.06, 22.48], [4.15, 3.55, 23.28], [2.4, 2.28, 23.41], [0.28, 7.96, 23.56], [4.14, 9.64, 23.55], [4.13, 6.38, 23.78], [1.55, 6.24, 24.05], [3.66, 0.76, 23.9], [1.19, 0.64, 24.12], [1.45, 8.83, 25.0], [2.43, 10.43, 24.3], [0.36, 4.69, 24.39], [1.59, 3.21, 25.03], [0.21, 3.3, 44.4], [2.85, 3.83, 43.37], [3.72, 6.88, 43.4], [1.94, 5.7, 42.62], [4.42, 8.57, 42.75], [0.05, 4.58, 42.09], [0.94, 7.62, 42.14], [3.57, 8.15, 41.01], [2.65, 5.35, 40.57], [0.21, 5.96, 39.56], [1.07, 3.33, 39.51], [4.29, 7.87, 38.88], [1.76, 5.02, 38.88], [2.48, 6.7, 38.23], [3.34, 4.12, 38.2], [0.91, 4.71, 37.16], [0.09, 7.53, 36.8], [2.71, 8.12, 35.75], [3.57, 5.54, 35.73], [1.76, 4.37, 35.08], [4.29, 7.21, 35.08], [5.01, 3.2, 34.43], [0.81, 6.3, 34.41], [3.44, 6.9, 33.36], [2.62, 4.03, 33.01], [0.18, 4.62, 31.96], [1.04, 7.72, 31.93], [4.3, 6.54, 31.34], [1.77, 3.72, 31.28], [2.46, 5.43, 30.65], [3.33, 8.43, 30.67], [0.97, 3.44, 29.51], [4.9, 6.51, 29.08], [2.52, 6.62, 27.97], [3.54, 4.11, 28.22], [1.67, 2.9, 27.4], [4.17, 5.77, 27.45], [4.76, 7.46, 26.64], [0.78, 4.97, 26.78], [3.6, 4.88, 25.8], [0.21, 8.98, 44.4], [2.85, 9.51, 43.37], [3.72, 1.19, 43.4], [1.94, 0.02, 42.62], [4.42, 2.89, 42.75], [0.05, 10.26, 42.09], [0.94, 1.94, 42.14], [3.57, 2.47, 41.01], [2.65, 11.03, 40.57], [0.21, 0.28, 39.56], [1.07, 9.01, 39.51], [4.29, 2.18, 38.88], [1.76, 10.71, 38.88], [2.48, 1.02, 38.23], [3.34, 9.8, 38.2], [0.91, 10.4, 37.16], [0.09, 1.85, 36.8], [2.71, 2.44, 35.75], [3.57, 11.22, 35.73], [1.76, 10.05, 35.08], [4.29, 1.53, 35.08], [5.01, 8.88, 34.43], [0.81, 0.62, 34.41], [3.44, 1.22, 33.36], [2.62, 9.72, 33.01], [0.18, 10.31, 31.96], [1.04, 2.04, 31.93], [4.28, 0.87, 31.38], [1.77, 9.39, 31.29], [2.47, 11.1, 30.69], [3.34, 2.78, 30.64], [0.97, 9.05, 29.54], [0.04, 0.75, 29.25], [2.54, 1.04, 28.28], [3.55, 9.77, 28.44], [1.64, 8.64, 27.4], [4.14, 0.11, 27.72], [4.7, 1.82, 26.92], [0.68, 10.62, 27.07], [3.13, 10.68, 26.24]], "relaxed_positions_A": [[4.17, 6.34, 6.8], [2.98, 5.01, 7.61], [4.89, 10.66, 7.49], [3.86, 0.82, 6.82], [3.68, 9.04, 7.59], [1.1, 8.94, 7.76], [4.1, 3.39, 7.79], [1.58, 3.36, 7.87], [1.57, 0.05, 8.19], [2.76, 1.75, 8.22], [4.93, 7.43, 8.32], [1.62, 6.2, 8.53], [4.12, 10.9, 9.29], [2.41, 9.54, 9.2], [0.18, 3.65, 9.48], [4.08, 5.52, 9.34], [3.9, 2.05, 9.9], [1.35, 1.99, 10.12], [3.73, 8.04, 10.03], [1.19, 8.0, 10.23], [1.83, 4.45, 10.53], [2.45, 6.37, 10.55], [0.04, 0.49, 10.88], [1.76, 10.67, 10.84], [4.41, 3.86, 11.55], [2.59, 2.76, 11.63], [5.04, 8.24, 11.9], [4.31, 10.13, 11.91], [3.78, 6.53, 12.21], [1.25, 6.46, 12.36], [3.78, 1.19, 12.41], [1.25, 1.12, 12.56], [1.8, 8.88, 12.84], [2.52, 10.78, 12.86], [5.04, 4.94, 13.15], [1.83, 3.84, 13.18], [4.36, 8.28, 13.92], [2.51, 7.18, 13.95], [5.05, 1.33, 14.24], [4.34, 3.24, 14.26], [3.78, 11.0, 14.53], [1.25, 10.93, 14.69], [3.78, 5.66, 14.74], [1.25, 5.59, 14.89], [1.8, 1.99, 15.16], [2.52, 3.89, 15.19], [5.04, 9.41, 15.48], [1.83, 8.31, 15.5], [4.36, 1.39, 16.25], [2.51, 0.29, 16.27], [5.05, 5.8, 16.56], [4.34, 7.71, 16.59], [3.78, 4.1, 16.86], [1.25, 4.03, 17.01], [3.78, 10.13, 17.06], [1.25, 10.06, 17.22], [1.8, 6.46, 17.49], [2.52, 8.36, 17.51], [5.04, 2.51, 17.8], [1.83, 1.41, 17.83], [4.36, 5.86, 18.57], [2.51, 4.76, 18.6], [5.05, 10.27, 18.89], [4.34, 0.81, 18.91], [3.78, 8.57, 19.19], [1.25, 8.5, 19.34], [3.78, 3.24, 19.39], [1.25, 3.16, 19.59], [1.77, 10.94, 19.86], [2.51, 1.45, 19.85], [0.04, 6.92, 20.13], [1.86, 5.8, 20.21], [4.27, 10.39, 20.9], [2.56, 9.19, 20.88], [5.0, 3.36, 21.23], [4.33, 5.24, 21.21], [3.73, 1.74, 21.52], [1.21, 1.64, 21.71], [3.87, 7.71, 21.62], [1.36, 7.58, 21.86], [1.52, 4.17, 22.5], [2.7, 6.0, 22.3], [4.98, 0.14, 22.51], [1.56, 10.06, 22.49], [4.13, 3.55, 23.27], [2.4, 2.28, 23.39], [0.28, 7.97, 23.53], [4.15, 9.64, 23.58], [4.15, 6.38, 23.78], [1.57, 6.26, 24.05], [3.65, 0.77, 23.91], [1.18, 0.65, 24.13], [1.45, 8.83, 25.01], [2.42, 10.44, 24.28], [0.37, 4.7, 24.33], [1.59, 3.21, 25.02], [0.21, 3.25, 44.38], [2.84, 3.78, 43.35], [3.71, 6.83, 43.38], [1.93, 5.65, 42.6], [4.41, 8.52, 42.72], [0.04, 4.53, 42.07], [0.93, 7.57, 42.11], [3.56, 8.1, 40.99], [2.64, 5.3, 40.55], [0.2, 5.91, 39.53], [1.06, 3.28, 39.49], [4.28, 7.82, 38.86], [1.75, 4.98, 38.86], [2.47, 6.65, 38.21], [3.34, 4.07, 38.18], [0.9, 4.66, 37.13], [0.08, 7.48, 36.78], [2.71, 8.07, 35.73], [3.56, 5.49, 35.71], [1.75, 4.32, 35.06], [4.28, 7.16, 35.06], [5.0, 3.15, 34.41], [0.81, 6.25, 34.38], [3.43, 6.85, 33.34], [2.61, 3.99, 32.98], [0.18, 4.58, 31.94], [1.03, 7.67, 31.91], [4.29, 6.5, 31.29], [1.76, 3.67, 31.26], [2.44, 5.37, 30.64], [3.32, 8.4, 30.66], [0.97, 3.39, 29.5], [4.89, 6.44, 29.11], [2.52, 6.6, 27.97], [3.52, 4.07, 28.21], [1.71, 2.88, 27.31], [4.17, 5.74, 27.46], [4.76, 7.43, 26.68], [0.76, 4.93, 26.8], [3.59, 4.89, 25.81], [0.21, 8.93, 44.38], [2.84, 9.46, 43.35], [3.71, 1.14, 43.38], [1.93, -0.03, 42.6], [4.41, 2.84, 42.72], [0.04, 10.21, 42.07], [0.93, 1.89, 42.11], [3.56, 2.42, 40.99], [2.64, 10.98, 40.55], [0.2, 0.23, 39.53], [1.06, 8.96, 39.49], [4.28, 2.13, 38.86], [1.75, 10.66, 38.86], [2.47, 0.97, 38.21], [3.34, 9.75, 38.18], [0.9, 10.35, 37.13], [0.08, 1.8, 36.78], [2.71, 2.39, 35.73], [3.56, 11.17, 35.71], [1.75, 10.0, 35.06], [4.28, 1.48, 35.06], [5.0, 8.83, 34.41], [0.81, 0.57, 34.38], [3.43, 1.17, 33.34], [2.61, 9.67, 32.98], [0.18, 10.26, 31.94], [1.03, 1.99, 31.91], [4.28, 0.82, 31.34], [1.76, 9.35, 31.27], [2.46, 11.05, 30.68], [3.33, 2.74, 30.63], [0.96, 9.01, 29.53], [0.04, 0.66, 29.27], [2.54, 1.05, 28.31], [3.5, 9.75, 28.43], [1.66, 8.6, 27.32], [4.12, 0.08, 27.74], [4.71, 1.78, 26.96], [0.63, 10.56, 27.08], [3.08, 10.73, 26.25]], "largest_force_eV_per_A": 0.023}, "run_times": ["structure search with the learned potential PET-MAD and D3 (176 atoms): 565 s on 16 vCPUs (AMD EPYC).", "r²SCAN+rVV10 potentials and edges of a bulk crystal in our DFT code, 2 runs (8 to 12 atoms): 9 to 10 s each on 16 vCPUs (AMD EPYC, Intel Xeon).", "HSE06 band edges of a bulk crystal in our DFT code, 2 runs (8 to 12 atoms): 7 to 15 s each on 16 vCPUs (AMD EPYC, Intel Xeon).", "r²SCAN+rVV10 relaxation of a slab in our DFT code, 3 runs (80 to 176 atoms): 70 to 1,235 s each on 16 vCPUs (AMD EPYC, Intel Xeon).", "r²SCAN+rVV10 single point of a slab in our DFT code, 3 runs (80 to 176 atoms): 23 to 122 s each on 16 vCPUs (AMD EPYC)."]}